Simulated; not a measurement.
{"series": "Clusters of 5 atoms on hydroxylated α-Al₂O₃(0001), with 15.3 bridging OH per nm²", "what_changes": "the metal", "about": "These values are gathered from the members' own records, and the series may have further members that aren't given here. A pair of members is compared in the methods that have both. The methods disagree on it if two put it in opposite orders, each by more than any stated margin, and it's otherwise too close to tell if one is within that margin. Signs are counted likewise. A percentage is null where the mean size is within the margin. Agreement between methods doesn't show that they're right.", "quantities": [{"quantity": "heaped less flat, for the whole cluster (positive if flat is lower), in eV", "methods_and_checks": ["Slab DFT in our DFT code, on the lowest flat and heaped clusters that a search with learned potentials and DFT found. Each semilocal method relaxed those, and any hybrid's or VASP's values are single points. A positive binding is a gain. One that breaks or much stretches a bond of the slab counts as reacted, and is used only where no other was found, or where most clusters react. A cluster is heaped if an atom sits on top of others, or stands over 1.2 Å above one and clearly further from the slab, so an upright one counts. Any other is called flat, and can be tilted, puckered or even three-dimensional. Either may be a saddle. This method missed our own marks against measurements. In r²SCAN+rVV10, dimers' binding on metals had a median error of 47% (0.09 eV; always guessing the measured median gives 34%), too strong in 6 of 14, with the right sign in 10 of 11 changes over 0.1 eV. Lone atoms' binding, nearly all on metals, had a median error of 26% (0.53 eV; always guessing the measured median gives 15%), too strong in 21 of 26, with the right sign in 48 of 62 changes over 0.1 eV. Whether the flat cluster of six is the lower gave the observed wetting in 50 of 59 pairs, and wrongly said 'wets' in 9 and 'does not wet' in 0, while guessing that metals alone are wetted gets 50. No nitride, silica or passivated face was among these. The search can miss a form's lowest cluster, and the slab, its mesh or a sheet's cell can be too small. A search of twice the effort from another seed, on 25 random pairs whose surface mostly stays intact, ended over 0.1 eV lower for 8 of 129 structures and as much higher for 1 (by at most 1.2 eV, or 11% of that one's binding against free atoms). It found 6 forms that the first hadn't, and missed 3. With a denser mesh (and a metal one layer thicker) or a wider sheet, the binding per atom of 12 clusters of four against free atoms moved by at most 0.09 eV (2%). Heaped less flat moved by at most 0.11 eV (10% of its mean size), but for one case whose new search missed the lowest heap, by 2.0 eV."], "members": [{"member": "Ag", "note": "Its flat form's atoms differ in height by 1.0 Å, so that form isn't a level layer.", "r²SCAN+rVV10": -0.32, "PBEsol": -0.31, "rev-vdW-DF2": -0.23}, {"member": "Al", "note": "A reacted structure lies 1.0 eV lower in r²SCAN+rVV10. In PBEsol its lone adatom is another, from a wider search. Its own record lists doubts.", "r²SCAN+rVV10": -1.29, "PBEsol": -1.05, "rev-vdW-DF2": -1.04}, {"member": "Au", "note": "Its flat form's atoms differ in height by 1.1 Å, so that form isn't a level layer. Its own record lists doubts.", "r²SCAN+rVV10": -0.47, "PBEsol": -0.56, "rev-vdW-DF2": -0.52}, {"member": "Bi", "note": "Its flat form's atoms differ in height by 0.8 Å, so that form isn't a level layer.", "r²SCAN+rVV10": -0.86, "rev-vdW-DF2": -0.77}, {"member": "In", "note": "Its flat form's atoms differ in height by 0.8 Å, so that form isn't a level layer.", "r²SCAN+rVV10": -0.14, "PBEsol": -0.23, "rev-vdW-DF2": -0.05}, {"member": "Ir", "note": "Its flat form's atoms differ in height by 1.0 Å, so that form isn't a level layer. Its own record lists doubts.", "r²SCAN+rVV10": -1.5, "PBEsol": -1.4, "rev-vdW-DF2": -1.21}, {"member": "Mo", "note": "Its flat form's atoms differ in height by 1.1 Å, so that form isn't a level layer. A reacted structure lies 1.4 eV lower in r²SCAN+rVV10. Its own record lists doubts.", "r²SCAN+rVV10": -2.07}, {"member": "Nb", "note": "A reacted structure lies 1.9 eV lower in r²SCAN+rVV10. Its own record lists doubts.", "r²SCAN+rVV10": -2.2, "PBEsol": -2.26, "rev-vdW-DF2": -2.34}, {"member": "Ru", "note": "Its flat form's atoms differ in height by 1.1 Å, so that form isn't a level layer. Its own record lists doubts.", "r²SCAN+rVV10": -0.75, "PBEsol": -1.04, "rev-vdW-DF2": -0.94}, {"member": "Sn", "note": "Its flat form's atoms differ in height by 1.2 Å, so that form isn't a level layer. Its own record lists doubts.", "r²SCAN+rVV10": -0.52, "PBEsol": -0.69, "rev-vdW-DF2": -0.49}, {"member": "Ta", "note": "Its flat form's atoms differ in height by 1.1 Å, so that form isn't a level layer. A reacted structure lies 2.1 eV lower in r²SCAN+rVV10. Its own record lists doubts.", "r²SCAN+rVV10": -3.19, "PBEsol": -2.92, "rev-vdW-DF2": -2.96}, {"member": "W", "note": "A reacted structure lies 2.0 eV lower in r²SCAN+rVV10. Its own record lists doubts.", "r²SCAN+rVV10": -4.41, "PBEsol": -4.39, "rev-vdW-DF2": -4.36}, {"member": "Zn", "note": "Its flat form's atoms differ in height by 1.1 Å, so that form isn't a level layer. Its own record lists doubts.", "r²SCAN+rVV10": -0.56, "PBEsol": -0.63, "rev-vdW-DF2": -0.29}], "agreement": {"margin": 0.05, "all methods": {"on_each_member's_sign": {"agree": 11, "disagree": 0, "too_close_to_tell": 1}, "on_each_pair's_order": {"agree": 61, "disagree": 2, "too_close_to_tell": 3}}, "rev-vdW-DF2 against r²SCAN+rVV10": {"on_each_member's_sign": {"agree": 11, "disagree": 0, "too_close_to_tell": 1}, "on_each_pair's_order": {"agree": 62, "disagree": 2, "too_close_to_tell": 2}, "mean_difference": 0.0842, "mean_absolute_difference_as_percent_of_the_mean_size": 10.9, "mean_absolute_difference_in_changes_between_members_as_percent_of_their_mean_size": 13.2}, "PBEsol against r²SCAN+rVV10": {"on_each_member's_sign": {"agree": 11, "disagree": 0}, "on_each_pair's_order": {"agree": 52, "disagree": 0, "too_close_to_tell": 3}, "mean_difference": -0.0118, "mean_absolute_difference_as_percent_of_the_mean_size": 9.2, "mean_absolute_difference_in_changes_between_members_as_percent_of_their_mean_size": 13.0}}}, {"quantity": "binding per atom, against lone adatoms, in eV", "methods_and_checks": ["Slab DFT in our DFT code, on the lowest flat and heaped clusters that a search with learned potentials and DFT found. Each semilocal method relaxed those, and any hybrid's or VASP's values are single points. A positive binding is a gain. One that breaks or much stretches a bond of the slab counts as reacted, and is used only where no other was found, or where most clusters react. A cluster is heaped if an atom sits on top of others, or stands over 1.2 Å above one and clearly further from the slab, so an upright one counts. Any other is called flat, and can be tilted, puckered or even three-dimensional. Either may be a saddle. This method missed our own marks against measurements. In r²SCAN+rVV10, dimers' binding on metals had a median error of 47% (0.09 eV; always guessing the measured median gives 34%), too strong in 6 of 14, with the right sign in 10 of 11 changes over 0.1 eV. Lone atoms' binding, nearly all on metals, had a median error of 26% (0.53 eV; always guessing the measured median gives 15%), too strong in 21 of 26, with the right sign in 48 of 62 changes over 0.1 eV. Whether the flat cluster of six is the lower gave the observed wetting in 50 of 59 pairs, and wrongly said 'wets' in 9 and 'does not wet' in 0, while guessing that metals alone are wetted gets 50. No nitride, silica or passivated face was among these. The search can miss a form's lowest cluster, and the slab, its mesh or a sheet's cell can be too small. A search of twice the effort from another seed, on 25 random pairs whose surface mostly stays intact, ended over 0.1 eV lower for 8 of 129 structures and as much higher for 1 (by at most 1.2 eV, or 11% of that one's binding against free atoms). It found 6 forms that the first hadn't, and missed 3. With a denser mesh (and a metal one layer thicker) or a wider sheet, the binding per atom of 12 clusters of four against free atoms moved by at most 0.09 eV (2%). Heaped less flat moved by at most 0.11 eV (10% of its mean size), but for one case whose new search missed the lowest heap, by 2.0 eV."], "members": [{"member": "Ag", "note": "Its flat form's atoms differ in height by 1.0 Å, so that form isn't a level layer.", "r²SCAN+rVV10": 1.1, "PBEsol": 1.23, "rev-vdW-DF2": 1.07}, {"member": "Al", "note": "A reacted structure lies 1.0 eV lower in r²SCAN+rVV10. In PBEsol its lone adatom is another, from a wider search. Its own record lists doubts.", "r²SCAN+rVV10": 1.18, "PBEsol": 1.16, "rev-vdW-DF2": 1.05}, {"member": "Au", "note": "Its flat form's atoms differ in height by 1.1 Å, so that form isn't a level layer. Its own record lists doubts.", "r²SCAN+rVV10": 1.26, "PBEsol": 1.42, "rev-vdW-DF2": 1.24}, {"member": "Bi", "note": "Its flat form's atoms differ in height by 0.8 Å, so that form isn't a level layer.", "r²SCAN+rVV10": 1.72, "PBEsol": 1.89, "rev-vdW-DF2": 1.74}, {"member": "Cu", "note": "In PBEsol its lone adatom is another, from a wider search. Its own record lists doubts.", "r²SCAN+rVV10": 1.24, "PBEsol": 1.33, "rev-vdW-DF2": 1.2}, {"member": "In", "note": "Its flat form's atoms differ in height by 0.8 Å, so that form isn't a level layer.", "r²SCAN+rVV10": 0.76, "PBEsol": 0.9, "rev-vdW-DF2": 0.74}, {"member": "Ir", "note": "Its flat form's atoms differ in height by 1.0 Å, so that form isn't a level layer. Its own record lists doubts.", "r²SCAN+rVV10": 2.79, "PBEsol": 3.15, "rev-vdW-DF2": 2.87}, {"member": "Mg", "note": "Its own record lists doubts.", "r²SCAN+rVV10": 0.41, "PBEsol": 0.44, "rev-vdW-DF2": 0.26}, {"member": "Mo", "note": "Its flat form's atoms differ in height by 1.1 Å, so that form isn't a level layer. A reacted structure lies 1.4 eV lower in r²SCAN+rVV10. Its own record lists doubts.", "r²SCAN+rVV10": 2.3, "PBEsol": 3.54, "rev-vdW-DF2": 3.25}, {"member": "Nb", "note": "A reacted structure lies 1.9 eV lower in r²SCAN+rVV10. Its own record lists doubts.", "r²SCAN+rVV10": 2.56, "PBEsol": 3.5, "rev-vdW-DF2": 3.25}, {"member": "Ni", "note": "Its flat form's atoms differ in height by 1.0 Å, so that form isn't a level layer. In PBEsol and rev-vdW-DF2 a structure is from another search. Its own record lists doubts.", "r²SCAN+rVV10": 1.39, "PBEsol": 1.66, "rev-vdW-DF2": 1.46}, {"member": "Pd", "note": "Its own record lists doubts.", "r²SCAN+rVV10": 1.14, "PBEsol": 1.17, "rev-vdW-DF2": 1.02}, {"member": "Pt", "note": "Its own record lists doubts.", "r²SCAN+rVV10": 1.75, "PBEsol": 1.82, "rev-vdW-DF2": 1.67}, {"member": "Re", "note": "A reacted structure lies 1.6 eV lower in r²SCAN+rVV10. Its own record lists doubts.", "r²SCAN+rVV10": 3.32, "PBEsol": 4.23, "rev-vdW-DF2": 3.8}, {"member": "Rh", "note": "In PBEsol its lone adatom is another, from a wider search. Its own record lists doubts.", "r²SCAN+rVV10": 2.01, "PBEsol": 2.28, "rev-vdW-DF2": 2.13}, {"member": "Ru", "note": "Its flat form's atoms differ in height by 1.1 Å, so that form isn't a level layer. Its own record lists doubts.", "r²SCAN+rVV10": 2.39, "PBEsol": 3.49, "rev-vdW-DF2": 3.15}, {"member": "Sb", "r²SCAN+rVV10": 1.82, "PBEsol": 1.93, "rev-vdW-DF2": 1.8}, {"member": "Sn", "note": "Its flat form's atoms differ in height by 1.2 Å, so that form isn't a level layer. Its own record lists doubts.", "r²SCAN+rVV10": 1.33, "PBEsol": 1.62, "rev-vdW-DF2": 1.42}, {"member": "Ta", "note": "Its flat form's atoms differ in height by 1.1 Å, so that form isn't a level layer. A reacted structure lies 2.1 eV lower in r²SCAN+rVV10. Its own record lists doubts.", "r²SCAN+rVV10": 3.56, "PBEsol": 4.08, "rev-vdW-DF2": 3.75}, {"member": "W", "note": "A reacted structure lies 2.0 eV lower in r²SCAN+rVV10. Its own record lists doubts.", "r²SCAN+rVV10": 3.65, "PBEsol": 4.35, "rev-vdW-DF2": 3.99}, {"member": "Zn", "note": "Its flat form's atoms differ in height by 1.1 Å, so that form isn't a level layer. Its own record lists doubts.", "r²SCAN+rVV10": 0.33, "PBEsol": 0.39, "rev-vdW-DF2": 0.15}], "agreement": {"margin": 0.04, "all methods": {"on_each_member's_sign": {"agree": 21, "disagree": 0}, "on_each_pair's_order": {"agree": 196, "disagree": 6, "too_close_to_tell": 8}}, "PBEsol against r²SCAN+rVV10": {"on_each_member's_sign": {"agree": 21, "disagree": 0}, "on_each_pair's_order": {"agree": 196, "disagree": 6, "too_close_to_tell": 8}, "mean_difference": 0.36, "mean_absolute_difference_as_percent_of_the_mean_size": 20.0, "mean_absolute_difference_in_changes_between_members_as_percent_of_their_mean_size": 37.2}, "rev-vdW-DF2 against r²SCAN+rVV10": {"on_each_member's_sign": {"agree": 21, "disagree": 0}, "on_each_pair's_order": {"agree": 198, "disagree": 5, "too_close_to_tell": 7}, "mean_difference": 0.143, "mean_absolute_difference_as_percent_of_the_mean_size": 12.0, "mean_absolute_difference_in_changes_between_members_as_percent_of_their_mean_size": 30.2}}}, {"quantity": "energy per atom over the bulk metal, in eV", "methods_and_checks": ["Slab DFT in our DFT code, on the lowest flat and heaped clusters that a search with learned potentials and DFT found. Each semilocal method relaxed those, and any hybrid's or VASP's values are single points. A positive binding is a gain. One that breaks or much stretches a bond of the slab counts as reacted, and is used only where no other was found, or where most clusters react. A cluster is heaped if an atom sits on top of others, or stands over 1.2 Å above one and clearly further from the slab, so an upright one counts. Any other is called flat, and can be tilted, puckered or even three-dimensional. Either may be a saddle. This method missed our own marks against measurements. In r²SCAN+rVV10, dimers' binding on metals had a median error of 47% (0.09 eV; always guessing the measured median gives 34%), too strong in 6 of 14, with the right sign in 10 of 11 changes over 0.1 eV. Lone atoms' binding, nearly all on metals, had a median error of 26% (0.53 eV; always guessing the measured median gives 15%), too strong in 21 of 26, with the right sign in 48 of 62 changes over 0.1 eV. Whether the flat cluster of six is the lower gave the observed wetting in 50 of 59 pairs, and wrongly said 'wets' in 9 and 'does not wet' in 0, while guessing that metals alone are wetted gets 50. No nitride, silica or passivated face was among these. The search can miss a form's lowest cluster, and the slab, its mesh or a sheet's cell can be too small. A search of twice the effort from another seed, on 25 random pairs whose surface mostly stays intact, ended over 0.1 eV lower for 8 of 129 structures and as much higher for 1 (by at most 1.2 eV, or 11% of that one's binding against free atoms). It found 6 forms that the first hadn't, and missed 3. With a denser mesh (and a metal one layer thicker) or a wider sheet, the binding per atom of 12 clusters of four against free atoms moved by at most 0.09 eV (2%). Heaped less flat moved by at most 0.11 eV (10% of its mean size), but for one case whose new search missed the lowest heap, by 2.0 eV."], "members": [{"member": "Ag", "note": "Its flat form's atoms differ in height by 1.0 Å, so that form isn't a level layer.", "r²SCAN+rVV10": 1.43, "PBEsol": 1.4, "rev-vdW-DF2": 1.22}, {"member": "Al", "note": "A reacted structure lies 1.0 eV lower in r²SCAN+rVV10. In PBEsol its lone adatom is another, from a wider search. Its own record lists doubts.", "r²SCAN+rVV10": 1.24, "PBEsol": 1.27, "rev-vdW-DF2": 1.07}, {"member": "Au", "note": "Its flat form's atoms differ in height by 1.1 Å, so that form isn't a level layer. Its own record lists doubts.", "r²SCAN+rVV10": 1.54, "PBEsol": 1.47, "rev-vdW-DF2": 1.32}, {"member": "Cu", "note": "In PBEsol its lone adatom is another, from a wider search. Its own record lists doubts.", "r²SCAN+rVV10": 1.79, "PBEsol": 1.75, "rev-vdW-DF2": 1.55}, {"member": "Ir", "note": "Its flat form's atoms differ in height by 1.0 Å, so that form isn't a level layer. Its own record lists doubts.", "r²SCAN+rVV10": 3.39, "PBEsol": 3.48, "rev-vdW-DF2": 3.26}, {"member": "Mg", "note": "Its own record lists doubts.", "r²SCAN+rVV10": 0.88, "PBEsol": 0.86, "rev-vdW-DF2": 0.7}, {"member": "Mo", "note": "Its flat form's atoms differ in height by 1.1 Å, so that form isn't a level layer. A reacted structure lies 1.4 eV lower in r²SCAN+rVV10. Its own record lists doubts.", "r²SCAN+rVV10": 3.14, "PBEsol": 3.15, "rev-vdW-DF2": 2.99}, {"member": "Nb", "note": "A reacted structure lies 1.9 eV lower in r²SCAN+rVV10. Its own record lists doubts.", "r²SCAN+rVV10": 2.74, "PBEsol": 2.76, "rev-vdW-DF2": 2.61}, {"member": "Ni", "note": "Its flat form's atoms differ in height by 1.0 Å, so that form isn't a level layer. In PBEsol and rev-vdW-DF2 a structure is from another search. Its own record lists doubts.", "r²SCAN+rVV10": 2.14, "PBEsol": 2.3, "rev-vdW-DF2": 2.1}, {"member": "Pd", "note": "Its own record lists doubts.", "r²SCAN+rVV10": 1.92, "PBEsol": 1.94, "rev-vdW-DF2": 1.79}, {"member": "Pt", "note": "Its own record lists doubts.", "r²SCAN+rVV10": 2.37, "PBEsol": 2.39, "rev-vdW-DF2": 2.2}, {"member": "Re", "note": "A reacted structure lies 1.6 eV lower in r²SCAN+rVV10. Its own record lists doubts.", "r²SCAN+rVV10": 3.86, "PBEsol": 3.89, "rev-vdW-DF2": 3.68}, {"member": "Rh", "note": "In PBEsol its lone adatom is another, from a wider search. Its own record lists doubts.", "r²SCAN+rVV10": 2.67, "PBEsol": 2.81, "rev-vdW-DF2": 2.61}, {"member": "Ru", "note": "Its flat form's atoms differ in height by 1.1 Å, so that form isn't a level layer. Its own record lists doubts.", "r²SCAN+rVV10": 3.28, "PBEsol": 3.36, "rev-vdW-DF2": 3.18}, {"member": "Ta", "note": "Its flat form's atoms differ in height by 1.1 Å, so that form isn't a level layer. A reacted structure lies 2.1 eV lower in r²SCAN+rVV10. Its own record lists doubts.", "r²SCAN+rVV10": 3.25, "PBEsol": 3.22, "rev-vdW-DF2": 3.04}, {"member": "W", "note": "A reacted structure lies 2.0 eV lower in r²SCAN+rVV10. Its own record lists doubts.", "r²SCAN+rVV10": 3.79, "PBEsol": 3.68, "rev-vdW-DF2": 3.48}, {"member": "Zn", "note": "Its flat form's atoms differ in height by 1.1 Å, so that form isn't a level layer. Its own record lists doubts.", "r²SCAN+rVV10": 1.09, "PBEsol": 1.05, "rev-vdW-DF2": 0.78}], "agreement": {"margin": 0.04, "all methods": {"on_each_member's_sign": {"agree": 17, "disagree": 0}, "on_each_pair's_order": {"agree": 134, "disagree": 1, "too_close_to_tell": 1}}, "PBEsol against r²SCAN+rVV10": {"on_each_member's_sign": {"agree": 17, "disagree": 0}, "on_each_pair's_order": {"agree": 134, "disagree": 1, "too_close_to_tell": 1}, "mean_difference": 0.0153, "mean_absolute_difference_as_percent_of_the_mean_size": 2.3, "mean_absolute_difference_in_changes_between_members_as_percent_of_their_mean_size": 7.1}, "rev-vdW-DF2 against r²SCAN+rVV10": {"on_each_member's_sign": {"agree": 17, "disagree": 0}, "on_each_pair's_order": {"agree": 134, "disagree": 0, "too_close_to_tell": 2}, "mean_difference": -0.173, "mean_absolute_difference_as_percent_of_the_mean_size": 7.3, "mean_absolute_difference_in_changes_between_members_as_percent_of_their_mean_size": 7.5}}}]}